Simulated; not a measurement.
{"series": "Paramagnetic Pt on a cation's site, where that cation's formal charge and the defect's charge add to +6, with S = 1", "what_changes": "the host or the site, and with them perhaps the atom that holds the spin", "about": "These values are gathered from the members' own records, and the series may have further members that aren't given here. A pair of members is compared in the methods that have both. The methods disagree on it if two put it in opposite orders, each by more than any stated margin, and it's otherwise too close to tell if one is within that margin. Signs are counted likewise. A percentage is null where the mean size is within the margin. Agreement between methods doesn't show that they're right.", "quantities": [{"quantity": "the isotropic hyperfine coupling of ¹⁹⁵Pt, in MHz", "methods_and_checks": ["These are calculated by DFT in VASP, in HSE06, a dielectric-dependent PBE0, r²SCAN and PBEsol, all at HSE06's static structure, with no spin–orbit coupling. Even in the hybrids, a small isotropic part can be off by tens of per cent or more for that reason, as each record's tests on radicals show. Each cell has one k-point. For the same spin density a coupling goes as 1/S. Against measured couplings, HSE06's median error in size was 7% for nuclei other than transition-metal guests' own, which passed our check, and 39% for those, which missed it: d³ and d⁵ ions were too small, and the d⁷ and d⁸ ions of Co, Ni and Cu too large."], "members": [{"member": "Pt_Ti(+2) in rutile TiO₂", "note": "another state is close; the PAW file's error in its metal's a is large", "HSE06": -482.0, "DD-PBE0": -479.0, "r²SCAN": -392.0, "PBEsol": -444.0}, {"member": "Pt_Zr(+2) in monoclinic ZrO₂", "note": "a small coupling of Zr is rough; the PAW file's error in its metal's a is large; perhaps not the lowest state", "HSE06": -527.0, "DD-PBE0": -526.0, "r²SCAN": -416.0, "PBEsol": -492.0}], "agreement": {"margin": 1.0, "all methods": {"on_each_member's_sign": {"agree": 2, "disagree": 0}, "on_each_pair's_order": {"agree": 1, "disagree": 0}}, "DD-PBE0 against HSE06": {"on_each_member's_sign": {"agree": 2, "disagree": 0}, "on_each_pair's_order": {"agree": 1, "disagree": 0}, "mean_difference": 2.0, "mean_absolute_difference_as_percent_of_the_mean_size": 0.4, "mean_absolute_difference_in_changes_between_members_as_percent_of_their_mean_size": 4.4}, "r²SCAN against HSE06": {"on_each_member's_sign": {"agree": 2, "disagree": 0}, "on_each_pair's_order": {"agree": 1, "disagree": 0}, "mean_difference": 100.0, "mean_absolute_difference_as_percent_of_the_mean_size": 19.9, "mean_absolute_difference_in_changes_between_members_as_percent_of_their_mean_size": 46.7}, "PBEsol against HSE06": {"on_each_member's_sign": {"agree": 2, "disagree": 0}, "on_each_pair's_order": {"agree": 1, "disagree": 0}, "mean_difference": 36.5, "mean_absolute_difference_as_percent_of_the_mean_size": 7.2, "mean_absolute_difference_in_changes_between_members_as_percent_of_their_mean_size": 6.7}}}, {"quantity": "the net spin in the space that is nearer to the guest than to any other atom, in electrons", "methods_and_checks": ["These are calculated by DFT in VASP, in HSE06, a dielectric-dependent PBE0, r²SCAN and PBEsol, all at HSE06's static structure, with no spin–orbit coupling. Even in the hybrids, a small isotropic part can be off by tens of per cent or more for that reason, as each record's tests on radicals show. Each cell has one k-point. For the same spin density a coupling goes as 1/S. Against measured couplings, HSE06's median error in size was 7% for nuclei other than transition-metal guests' own, which passed our check, and 39% for those, which missed it: d³ and d⁵ ions were too small, and the d⁷ and d⁸ ions of Co, Ni and Cu too large."], "members": [{"member": "Pt_Ti(+2) in rutile TiO₂", "note": "another state is close; the PAW file's error in its metal's a is large", "HSE06": 0.455, "DD-PBE0": 0.515, "r²SCAN": 0.515, "PBEsol": 0.507}, {"member": "Pt_Zr(+2) in monoclinic ZrO₂", "note": "a small coupling of Zr is rough; the PAW file's error in its metal's a is large; perhaps not the lowest state", "HSE06": 0.541, "DD-PBE0": 0.556, "r²SCAN": 0.579, "PBEsol": 0.586}], "agreement": {"margin": 0.02, "all methods": {"on_each_member's_sign": {"agree": 2, "disagree": 0}, "on_each_pair's_order": {"agree": 1, "disagree": 0}}, "DD-PBE0 against HSE06": {"on_each_member's_sign": {"agree": 2, "disagree": 0}, "on_each_pair's_order": {"agree": 1, "disagree": 0}, "mean_difference": 0.0375, "mean_absolute_difference_as_percent_of_the_mean_size": 7.5, "mean_absolute_difference_in_changes_between_members_as_percent_of_their_mean_size": 52.3}, "r²SCAN against HSE06": {"on_each_member's_sign": {"agree": 2, "disagree": 0}, "on_each_pair's_order": {"agree": 1, "disagree": 0}, "mean_difference": 0.049, "mean_absolute_difference_as_percent_of_the_mean_size": 9.8, "mean_absolute_difference_in_changes_between_members_as_percent_of_their_mean_size": 25.6}, "PBEsol against HSE06": {"on_each_member's_sign": {"agree": 2, "disagree": 0}, "on_each_pair's_order": {"agree": 1, "disagree": 0}, "mean_difference": 0.0485, "mean_absolute_difference_as_percent_of_the_mean_size": 9.7, "mean_absolute_difference_in_changes_between_members_as_percent_of_their_mean_size": 8.1}}}]}